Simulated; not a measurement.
{"subject": "Diffusion of the Co interstitial along the coincidence interface of B20 CoSi(001) with TiN(001)", "series": ["Interstitials diffusing along the coincidence interface of B20 CoSi(001) with TiN(001), in which the moving element changes", "Diffusion of the Co interstitial along interfaces of CoSi (B20), in which the liner or cap changes"], "method": "Plane-wave PAW r²SCAN, at a cutoff of 510 eV, with no spin–orbit coupling, zero-point energy, tunnelling or entropy. The periodic cell has 168 sites and one defect, 8.8 Å from its images. Its size is fixed, as are the atoms at its second interface, 13.8 Å away through the CoSi and 9.1 Å on the other side. The perfect crystal's cell has 128 sites, and meshes that are about as dense. The perfect crystal's lowest form was also relaxed in r²SCAN in a cell of 432 sites. That changes its lowest energy by -0.11 eV in r²SCAN, and the segregation energies count from there. PBEsol and RPBE take r²SCAN's change. The perfect crystal's barriers are still the smaller cell's. A learned potential proposed the defect's forms and the hops between them, some of several atoms at once, from 4.5 Å into the CoSi, where heights are negative, to 1.0 Å beyond the interface. An optimiser of ours then relaxed on r²SCAN's forces the forms that might be lowest, and the forms and saddles of the lowest routes, aiming at 0.03 eV/Å, on 5 k-points and with a Gaussian smearing of 0.25 eV. Those runs had no spin. Hops in which atoms pass from site to site in a ring round the cell, or that take an antisite about half its width from the rest of the defect, were left out. Each relaxed hop was traced from end to end, in steps that move no atom by more than about 1 Å, so a short one may have no points but its ends and its top. No frequencies were calculated. Each energy is a single point on 33 k-points, with a search for lower electronic states, extrapolated from a smearing of 0.15 eV. There the program solves a few k-points and interpolates to the rest, and the search's trials take a coarser mesh. The other methods are such single points on r²SCAN's deciding structures, on 33 k-points, scaled to their own volume of CoSi: PBEsol (480 eV, lengths × 1.0007) and RPBE (480 eV, lengths × 1.0174). Lengths, charges and moments are r²SCAN's. A route is a chain of hops that carries the defect on without end, at least partly along the named direction, and its migration barrier is its highest point over that defect's lowest form. Forms with Co on the other element's site, beside an extra atom of that, were sought too, and a barrier counts from one if it's lowest. Hops to them weren't sought systematically, though any that turned up count, and that atom wasn't followed away. The clean interface has the crystal's composition, and a strongly bound defect may mean that a real one doesn't. Each migration barrier counts from the lowest state in its own cell, so where the interface binds the mover it can have a higher one than the crystal and still carry more.", "known_errors": "In random cases without a gap, a second search, twice as hard and on another potential, changed the easiest direction's value by 0.03 eV on average (2% of the mean value), and by over 0.1 eV in 4 of 32, and the other direction's by 0.02 eV on average (1% of the mean value), and by over 0.1 eV in 3 of 32. In tests, mostly of metals' grain boundaries, a new search in a cell of about twice the area changed the easiest direction's value by 0.15 eV on average (8% of the mean value), and by over 0.1 eV in 7 of 12, and the other direction's by 0.13 eV on average (6% of the mean value), and by over 0.1 eV in 3 of 11. One ordered boundary or interface at 0 K isn't a real one, which is more disordered and has many routes. ", "lab_check": "This sort missed its lab check, of activation energies along wires' interfaces. Differences between liners or caps were off by 0.39 eV, or 128% of their measured size. Real liners and caps are often amorphous, and ours are crystals.", "clean_interface": {"method": "r²SCAN", "surface_cells_of_wire_and_partner": [4, 9], "angle_between_their_shortest_lattice_vectors_deg": 0.0, "wire_strain_percent": 0, "partner_principal_strains_percent": [-2.4, -2.4], "wire_thickness_A": 13.8, "partner_thickness_A": 9.1, "wire_atoms_in_a_full_layer": 16, "wire_atoms_added_at_the_interface": 0, "wires_outer_layers": [{"atoms": 16, "spacing_from_the_partners_first_layer_A": 2.68}], "pairs_across_the_interface": {"Co-N": {"shortest_A": 2.12, "within_2.36_A": {"pairs_per_nm2": 2.6, "mean_A": 2.17}}, "Co-Ti": {"shortest_A": 2.52, "within_3.43_A": {"pairs_per_nm2": 20.8, "mean_A": 2.92}}, "Si-N": {"shortest_A": 2.31}, "Si-Ti": {"shortest_A": 2.54, "within_3.25_A": {"pairs_per_nm2": 14.3, "mean_A": 2.78}}}, "work_of_separation_J_m2": 1.19, "work_of_parting_one_layer_within_the_wire_J_m2": 2.92, "doubts": ["Some of these results are doubtful; see the notes after them."], "found_by": "learned potentials' searches over translations and the number of the wire's formula units, with the lowest forms relaxed in r²SCAN. The orientation and termination were chosen, and the interface was kept sharp.", "notes_on_the_results": {"doubts": ["It has an electronic state 0.11 eV a cell below the one in which it was relaxed."]}}, "doubts": ["Some of these results are doubtful; see the notes after them."], "in_the_perfect_crystal": [{"defect": "the Co interstitial", "searched": {"PET-OMAT": {"starts": 89, "forms": 2, "paths": 175}, "r²SCAN": {"forms": 2, "paths": 5}}, "forms": [{"form": "A", "atoms_between_sites": ["Co"], "Co_atom_farthest_off_a_site": {"neighbours_A": {"Si": [1.99, 1.99, 1.99], "Co": [2.16]}, "next_atom_beyond_those_A": 2.4, "Voronoi_volume_A3": 8.8, "from_the_nearest_Co_site_A": 1.89, "Bader_charge_e": -1.74, "moment_muB": 0.82}, "host_atoms_well_off_their_sites": 1, "over_the_lowest_form_eV": {"r²SCAN": 0.0}}, {"form": "B", "atoms_between_sites": ["Co"], "Co_atom_farthest_off_a_site": {"neighbours_A": {"Si": [1.96, 2.08, 2.08], "Co": [2.15, 2.17]}, "next_atom_beyond_those_A": 2.41, "Voronoi_volume_A3": 9.0, "from_the_nearest_Co_site_A": 1.84, "Bader_charge_e": -1.32, "moment_muB": 0.7}, "host_atoms_well_off_their_sites": 1, "over_the_lowest_form_eV": {"r²SCAN": 0.6}}], "main_hops": [{"hop": 1, "between_forms": ["B", "A"], "atoms_that_move_A": [["Si", 0.67]], "Si_at_the_top": {"neighbours_A": {"Co": [1.96, 2.11, 2.26, 2.26, 2.35, 2.41], "Si": [2.3, 2.36]}, "next_atom_beyond_those_A": 2.84, "Voronoi_volume_A3": 9.6, "Bader_charge_e": 0.88, "moment_muB": -0.01}, "top": "Its higher end, as no barrier was found between the two.", "top_over_its_two_ends_eV": {"r²SCAN": [0.0, 0.6]}, "top_over_the_lowest_form_eV": {"r²SCAN": 0.6}}, {"hop": 2, "between_forms": ["A", "B"], "atoms_that_move_A": [["Co", 2.64]], "Co_at_the_top": {"neighbours_A": {"Si": [1.97, 2.16, 2.3, 2.51], "Co": [2.11, 2.23, 2.49, 2.52]}, "next_atom_beyond_those_A": 2.81, "Voronoi_volume_A3": 9.8, "moment_muB": 0.98}, "top_over_its_two_ends_eV": {"r²SCAN": [1.4, 0.8]}, "top_over_the_lowest_form_eV": {"r²SCAN": 1.4}}], "lowest_route_in_any_direction": {"hops_in_a_repeat": 6, "repeat_A": 6.19, "highest_hop": 2, "migration_barrier_eV": {"r²SCAN": 1.4, "PBEsol": 1.29, "RPBE": 1.22}}}], "at_the_interface": [{"defect": "the Co interstitial", "searched": {"PET-OMAT": {"starts": 384, "forms": 68, "paths": 1841}, "r²SCAN": {"forms": 17, "paths": 8, "further_tops_looked_at": 28}}, "forms": [{"form": "A", "atoms_between_sites": ["Co"], "Co_atom_farthest_off_a_site": {"height_A": -0.32, "neighbours_A": {"N": [1.76], "Si": [2.09, 2.16]}, "next_atom_beyond_those_A": 2.41, "Voronoi_volume_A3": 10.4, "from_the_nearest_Co_site_A": 2.33, "Bader_charge_e": -0.8, "moment_muB": 0.19}, "host_atoms_well_off_their_sites": 1, "over_the_lowest_form_eV": {"r²SCAN": 0.0}}, {"form": "B", "atoms_between_sites": ["Co"], "Co_atom_farthest_off_a_site": {"height_A": -0.32, "neighbours_A": {"N": [1.77]}, "next_atom_beyond_those_A": 2.12, "Voronoi_volume_A3": 10.5, "from_the_nearest_Co_site_A": 2.36, "Bader_charge_e": -0.68, "moment_muB": -0.03}, "host_atoms_well_off_their_sites": 1, "over_the_lowest_form_eV": {"r²SCAN": 0.02}}, {"form": "C", "atoms_between_sites": ["Co"], "Co_atom_farthest_off_a_site": {"height_A": -0.32, "neighbours_A": {"N": [1.77]}, "next_atom_beyond_those_A": 2.13, "Voronoi_volume_A3": 10.5, "from_the_nearest_Co_site_A": 2.35, "Bader_charge_e": -0.67, "moment_muB": -0.0}, "host_atoms_well_off_their_sites": 1, "over_the_lowest_form_eV": {"r²SCAN": 0.15}}, {"form": "D", "atoms_between_sites": ["Co", "Co"], "Co_atom_farthest_off_a_site": {"height_A": -0.39, "neighbours_A": {"N": [1.8]}, "next_atom_beyond_those_A": 2.17, "Voronoi_volume_A3": 10.5, "from_the_nearest_Co_site_A": 2.39, "Bader_charge_e": -0.54, "moment_muB": 0.44}, "host_atoms_well_off_their_sites": 2, "over_the_lowest_form_eV": {"r²SCAN": 0.29}}, {"form": "E", "atoms_between_sites": ["Co"], "Co_atom_farthest_off_a_site": {"height_A": -0.32, "neighbours_A": {"N": [1.79]}, "next_atom_beyond_those_A": 2.15, "Voronoi_volume_A3": 10.9, "from_the_nearest_Co_site_A": 1.78, "Bader_charge_e": -0.36, "moment_muB": 0.49}, "host_atoms_well_off_their_sites": 1, "over_the_lowest_form_eV": {"r²SCAN": 0.5}}, {"form": "F", "atoms_between_sites": ["Co", "Si"], "Co_atom_farthest_off_a_site": {"height_A": -0.39, "neighbours_A": {"N": [1.81], "Co": [2.15], "Si": [2.2]}, "next_atom_beyond_those_A": 2.49, "Voronoi_volume_A3": 11.2, "from_the_nearest_Co_site_A": 1.8, "Bader_charge_e": -0.28, "moment_muB": -0.53}, "host_atoms_well_off_their_sites": 2, "over_the_lowest_form_eV": {"r²SCAN": 0.65}}, {"form": "G", "atoms_between_sites": ["Co"], "Co_atom_farthest_off_a_site": {"height_A": -0.18, "neighbours_A": {"N": [1.87, 2.18], "Si": [2.15, 2.19], "Ti": [2.24, 2.35], "Co": [2.52, 2.58, 2.6]}, "next_atom_beyond_those_A": 3.0, "Voronoi_volume_A3": 9.9, "from_the_nearest_Co_site_A": 2.4, "Bader_charge_e": -0.4, "moment_muB": 0.11}, "host_atoms_well_off_their_sites": 1, "over_the_lowest_form_eV": {"r²SCAN": 0.87}}, {"form": "H", "atoms_between_sites": ["Co"], "Co_atom_farthest_off_a_site": {"height_A": -0.2, "neighbours_A": {"N": [2.02, 2.09], "Si": [2.16, 2.24], "Ti": [2.22, 2.28], "Co": [2.45, 2.54]}, "next_atom_beyond_those_A": 2.68, "Voronoi_volume_A3": 9.8, "from_the_nearest_Co_site_A": 2.34, "Bader_charge_e": -0.3, "moment_muB": 0.07}, "host_atoms_well_off_their_sites": 1, "over_the_lowest_form_eV": {"r²SCAN": 0.92}}, {"form": "I", "atoms_between_sites": ["Co", "Co"], "Co_atom_farthest_off_a_site": {"height_A": -0.31, "neighbours_A": {"N": [1.82]}, "next_atom_beyond_those_A": 2.23, "Voronoi_volume_A3": 10.4, "from_the_nearest_Co_site_A": 1.6, "Bader_charge_e": -0.25, "moment_muB": 0.21}, "host_atoms_well_off_their_sites": 1, "over_the_lowest_form_eV": {"r²SCAN": 1.14}}, {"form": "J", "atoms_between_sites": ["Co", "Co"], "Co_atom_farthest_off_a_site": {"height_A": -0.24, "neighbours_A": {"N": [1.81], "Si": [2.13, 2.13], "Ti": [2.28, 2.45]}, "next_atom_beyond_those_A": 2.49, "Voronoi_volume_A3": 10.2, "from_the_nearest_Co_site_A": 2.18, "Bader_charge_e": -0.68, "moment_muB": 0.21}, "host_atoms_well_off_their_sites": 2, "over_the_lowest_form_eV": {"r²SCAN": 1.28}}, {"form": "K", "atoms_between_sites": ["Co", "Co", "Co", "Si"], "Co_atom_farthest_off_a_site": {"height_A": -1.57, "neighbours_A": {"Si": [2.19, 2.21, 2.34, 2.48], "Co": [2.48, 2.5, 2.56], "Ti": [2.64]}, "next_atom_beyond_those_A": 2.88, "Voronoi_volume_A3": 12.2, "from_the_nearest_Co_site_A": 1.64, "Bader_charge_e": -0.43, "moment_muB": 0.89}, "host_atoms_well_off_their_sites": 4, "over_the_lowest_form_eV": {"r²SCAN": 1.33}}, {"form": "L", "antisites": ["Si on Co"], "atoms_between_sites": ["Co", "Co"], "Co_atom_farthest_off_a_site": {"height_A": -0.55, "neighbours_A": {"N": [1.88], "Si": [2.12, 2.24], "Ti": [2.46], "Co": [2.48]}, "next_atom_beyond_those_A": 2.59, "Voronoi_volume_A3": 11.6, "from_the_nearest_Co_site_A": 2.16, "Bader_charge_e": -0.43, "moment_muB": 0.47}, "host_atoms_well_off_their_sites": 3, "over_the_lowest_form_eV": {"r²SCAN": 1.37}}], "main_hops": [{"hop": 1, "between_forms": ["K", "L"], "atoms_that_move_A": [["Co", 1.4]], "Co_at_the_top": {"height_A": -0.97, "neighbours_A": {"Si": [2.13, 2.33, 2.39], "N": [2.41], "Co": [2.43, 2.69], "Ti": [2.46]}, "next_atom_beyond_those_A": 2.83, "Voronoi_volume_A3": 12.4, "Bader_charge_e": -0.25, "moment_muB": -1.13}, "top_over_its_two_ends_eV": {"r²SCAN": [0.2, 0.17]}, "top_over_the_lowest_form_eV": {"r²SCAN": 1.53}}, {"hop": 2, "between_forms": ["G", "I"], "atoms_that_move_A": [["Co", 2.7]], "Co_at_the_top": {"height_A": -0.2, "neighbours_A": {"N": [1.82]}, "next_atom_beyond_those_A": 2.23, "Voronoi_volume_A3": 10.3, "Bader_charge_e": -0.06, "moment_muB": -0.15}, "top_over_its_two_ends_eV": {"r²SCAN": [0.7, 0.43]}, "top_over_the_lowest_form_eV": {"r²SCAN": 1.57}}, {"hop": 3, "between_forms": ["J", "G"], "atoms_that_move_A": [["Co", 1.57]], "Co_at_the_top": {"height_A": -1.24, "neighbours_A": {"Si": [2.26, 2.32, 2.35, 2.35], "N": [2.51], "Co": [2.63, 2.72]}, "next_atom_beyond_those_A": 2.87, "Voronoi_volume_A3": 12.7, "Bader_charge_e": -0.12, "moment_muB": 1.23}, "top_over_its_two_ends_eV": {"r²SCAN": [0.53, 0.94]}, "top_over_the_lowest_form_eV": {"r²SCAN": 1.81}}, {"hop": 4, "between_forms": ["E", "J"], "atoms_that_move_A": [["Co", 2.51], ["Co", 2.29]], "Co_at_the_top": {"height_A": -2.01, "neighbours_A": {"Si": [2.05, 2.26, 2.27, 2.3], "Co": [2.36, 2.46, 2.54]}, "next_atom_beyond_those_A": 2.87, "Voronoi_volume_A3": 11.4, "Bader_charge_e": -0.71, "moment_muB": -0.51}, "top_over_its_two_ends_eV": {"r²SCAN": [1.37, 0.59]}, "top_over_the_lowest_form_eV": {"r²SCAN": 1.87}}], "lowest_route_along_[100]": {"hops_in_a_repeat": 7, "repeat_A": {"[100]": 8.76, "[010]": 8.76}, "highest_hop": 4, "migration_barrier_eV": {"r²SCAN": 1.87, "PBEsol": 1.39, "RPBE": 1.43}}, "lowest_route_along_[010]": {"hops_in_a_repeat": 7, "repeat_A": {"[100]": 8.76, "[010]": 8.76}, "highest_hop": 4, "migration_barrier_eV": {"r²SCAN": 1.87, "PBEsol": 1.39, "RPBE": 1.43}}}], "result": {"in the perfect crystal": {"migration_barrier_eV": {"r²SCAN": 1.4, "PBEsol": 1.29, "RPBE": 1.22}}, "along [100]": {"migration_barrier_eV": {"r²SCAN": 1.87, "PBEsol": 1.39, "RPBE": 1.43}}, "along [010]": {"migration_barrier_eV": {"r²SCAN": 1.87, "PBEsol": 1.39, "RPBE": 1.43}}, "segregation_energy_eV_negative_if_bound": {"r²SCAN": -4.26, "PBEsol": -4.61, "RPBE": -4.11}, "easiest_top_over_the_lowest_state_in_the_perfect_crystal_eV": {"r²SCAN": -2.39, "PBEsol": -3.22, "RPBE": -2.68}, "easiest_direction_less_the_perfect_crystal_eV": {"r²SCAN": 0.47, "PBEsol": 0.1, "RPBE": 0.21}, "agreement": "The methods agree on the sign. In r²SCAN, PBEsol and RPBE the migration barrier is higher along the interface. They span 0.37 eV, or 79% of the largest.", "with_the_segregation_energy_counted": {"about": "That difference plus the segregation energy is the change in the activation energy of the flux that this defect carries, while it's dilute and in equilibrium with the perfect crystal. A strongly bound one soon fills its sites, and then gains less. Another defect may carry more.", "easiest_direction_less_the_perfect_crystal_eV": {"r²SCAN": -3.78, "PBEsol": -4.51, "RPBE": -3.9}, "agreement": "The methods agree on the sign. In r²SCAN, PBEsol and RPBE that flux has a lower activation energy along the interface. They span 0.73 eV, or 16% of the largest."}, "log10_rates": {"about": "The common logarithm of (kT/h) exp(−E/kT), per second, with that migration barrier as E. The prefactor is assumed, and entropies and correlation are left out, so it may be off by a few powers of ten. It's for a defect that is already there.", "at_100_C": {"easiest direction": {"r²SCAN": -12.4, "PBEsol": -5.9, "RPBE": -6.4, "spread": 6.5}, "perfect crystal": {"r²SCAN": -6.0, "PBEsol": -4.5, "RPBE": -3.6, "spread": 2.4}}, "at_400_C": {"easiest direction": {"r²SCAN": -0.9, "PBEsol": 2.7, "RPBE": 2.4, "spread": 3.6}, "perfect crystal": {"r²SCAN": 2.7, "PBEsol": 3.5, "RPBE": 4.0, "spread": 1.3}}}}, "structures": {"of": "the Co interstitial, at the interface, relaxed in r²SCAN", "cell_A": [[8.7644, 0.0, 0.0], [0.0, 8.7644, 0.0], [0.3739, -0.2169, 22.9423]], "interface_at_z_A": 11.47, "symbols": "Si Si Si Si Si Si Si Si Ti N Ti N Ti N Ti N Ti N Ti N Ti N Ti N Ti N Co Co Co Co Co Co Co Co Si Si Si Si Si Si Si Si Si Si Si Si Si Si Si Si Si Si Si Si Si Si Si Si Si Si Si Si Si Si Si Si Si Si Si Si Si Si Si Si Ti N Ti N Ti N Ti N Ti N Ti N Ti N Ti N Ti N Ti N Ti N Ti N Ti N Ti N Ti N Ti N Ti N Ti N Ti N Ti N Ti N Ti N Ti N Ti N Ti N Ti N Ti N Co Co Co Co Co Co Co Co Co Co Co Co Co Co Co Co Co Co Co Co Co Co Co Co Co Co Co Co Co Co Co Co Co Co Co Co Co Co Co Co Co", "lowest_form_A": [[8.55, 8.21, 21.55], [8.51, 3.62, 21.56], [4.18, 8.14, 21.56], [4.16, 3.7, 21.56], [2.82, 1.48, 22.14], [2.77, 5.88, 22.1], [7.2, 1.49, 22.33], [7.16, 5.87, 22.26], [1.51, 1.5, 19.15], [8.78, 0.05, 19.06], [1.55, 7.34, 19.14], [8.83, 5.88, 19.2], [1.54, 4.4, 19.21], [8.79, 2.94, 19.04], [7.35, 1.5, 19.69], [5.92, 0.06, 19.01], [7.33, 7.34, 19.23], [5.85, 5.88, 19.28], [7.34, 4.4, 19.21], [5.94, 2.94, 19.01], [4.46, 1.49, 19.3], [2.97, 0.06, 19.06], [4.41, 7.34, 19.05], [2.96, 5.87, 19.04], [4.43, 4.42, 19.06], [2.96, 2.93, 19.07], [0.65, 1.55, 21.66], [0.42, 5.92, 21.17], [5.05, 1.56, 21.61], [5.1, 5.92, 21.3], [1.95, 8.06, 22.34], [1.91, 3.78, 22.34], [6.36, 8.09, 22.39], [6.33, 3.73, 22.41], [0.28, 0.83, 0.77], [0.23, 5.25, 0.71], [4.63, 0.83, 0.77], [4.61, 5.24, 0.7], [1.62, 7.4, 1.51], [1.61, 3.03, 1.53], [6.01, 7.41, 1.54], [5.98, 3.04, 1.56], [8.2, 8.22, 2.92], [8.19, 3.87, 2.94], [3.81, 8.22, 2.91], [3.8, 3.86, 2.92], [2.44, 1.66, 3.73], [2.44, 6.04, 3.72], [6.82, 1.65, 3.74], [6.82, 6.04, 3.73], [0.25, 0.82, 5.1], [0.25, 5.22, 5.11], [4.64, 0.82, 5.09], [4.64, 5.22, 5.1], [1.62, 7.39, 5.91], [1.62, 3.02, 5.9], [6.02, 7.39, 5.92], [6.01, 3.02, 5.91], [8.21, 8.2, 7.32], [8.2, 3.84, 7.27], [3.81, 8.18, 7.26], [3.82, 3.87, 7.26], [2.42, 1.63, 8.05], [2.44, 6.02, 8.1], [6.84, 1.61, 8.11], [6.86, 6.02, 8.17], [0.27, 0.81, 9.56], [0.26, 5.16, 9.55], [4.57, 0.69, 9.31], [4.65, 5.2, 9.66], [1.66, 7.35, 10.34], [1.56, 2.95, 10.19], [6.05, 7.36, 10.34], [5.96, 2.97, 10.1], [5.88, 5.94, 12.66], [4.41, 4.44, 12.8], [5.9, 3.05, 12.74], [4.42, 1.51, 12.9], [5.9, -0.02, 12.68], [4.38, 7.36, 12.79], [2.97, 5.88, 12.65], [1.44, 4.47, 12.79], [2.91, 2.98, 12.45], [1.46, 1.49, 12.8], [2.94, 0.03, 12.68], [1.49, 7.34, 12.74], [8.85, 5.9, 12.17], [7.35, 4.49, 12.54], [8.8, 2.97, 12.66], [7.36, 1.46, 12.54], [8.83, 0.02, 12.25], [7.44, 7.33, 12.84], [4.4, 4.42, 14.87], [2.94, 2.97, 14.82], [4.41, 1.51, 14.82], [2.95, 0.04, 14.82], [4.44, 7.35, 14.87], [2.95, 5.89, 14.82], [1.48, 4.42, 14.8], [8.8, 2.97, 14.79], [1.48, 1.51, 14.81], [8.81, 0.04, 14.85], [1.47, 7.34, 14.88], [8.81, 5.88, 14.92], [7.37, 4.46, 14.86], [5.9, 2.97, 14.81], [7.37, 1.48, 14.77], [5.91, 0.04, 14.81], [7.38, 7.34, 14.81], [5.9, 5.89, 14.83], [2.97, 2.96, 17.02], [1.49, 1.5, 17.01], [2.97, 0.04, 16.99], [1.5, 7.35, 17.04], [2.95, 5.87, 16.97], [1.5, 4.42, 17.05], [8.78, 2.95, 16.98], [7.36, 1.5, 16.9], [8.78, 0.05, 17.04], [7.35, 7.34, 17.06], [8.81, 5.88, 17.08], [7.35, 4.42, 17.02], [5.91, 2.93, 16.98], [4.43, 1.5, 16.99], [5.91, 0.07, 16.99], [4.43, 7.34, 16.99], [5.9, 5.88, 16.99], [4.43, 4.41, 16.99], [8.16, 7.35, 0.66], [8.14, 3.02, 0.77], [3.76, 7.34, 0.67], [3.74, 3.0, 0.73], [2.5, 0.78, 1.6], [2.48, 5.18, 1.58], [6.89, 0.79, 1.61], [6.87, 5.19, 1.6], [0.3, 1.7, 2.89], [0.3, 6.09, 2.87], [4.68, 1.7, 2.88], [4.67, 6.09, 2.86], [1.57, 8.27, 3.77], [1.57, 3.9, 3.78], [5.96, 8.27, 3.78], [5.95, 3.9, 3.78], [8.15, 7.35, 5.06], [8.14, 2.97, 5.05], [3.77, 7.35, 5.05], [3.77, 2.98, 5.05], [2.49, 0.77, 5.94], [2.49, 5.17, 5.95], [6.88, 0.76, 5.97], [6.88, 5.17, 5.97], [0.3, 1.68, 7.22], [0.3, 6.07, 7.26], [4.7, 1.68, 7.22], [4.72, 6.07, 7.24], [1.58, 8.25, 8.13], [1.57, 3.89, 8.09], [6.02, 8.22, 8.15], [5.97, 3.93, 8.12], [8.2, 7.32, 9.53], [8.16, 2.94, 9.36], [3.78, 7.3, 9.37], [3.68, 2.97, 9.33], [2.46, 0.74, 10.24], [2.44, 5.16, 10.26], [6.95, 0.84, 10.49], [6.91, 5.01, 10.49], [4.58, 1.68, 11.15]], "top_of_the_easiest_route_A": [[8.55, 8.21, 21.55], [8.51, 3.62, 21.56], [4.18, 8.14, 21.56], [4.16, 3.7, 21.56], [2.82, 1.48, 22.14], [2.77, 5.88, 22.1], [7.2, 1.49, 22.33], [7.16, 5.87, 22.26], [1.51, 1.5, 19.15], [8.78, 0.05, 19.06], [1.55, 7.34, 19.14], [8.83, 5.88, 19.2], [1.54, 4.4, 19.21], [8.79, 2.94, 19.04], [7.35, 1.5, 19.69], [5.92, 0.06, 19.01], [7.33, 7.34, 19.23], [5.85, 5.88, 19.28], [7.34, 4.4, 19.21], [5.94, 2.94, 19.01], [4.46, 1.49, 19.3], [2.97, 0.06, 19.06], [4.41, 7.34, 19.05], [2.96, 5.87, 19.04], [4.43, 4.42, 19.06], [2.96, 2.93, 19.07], [0.65, 1.55, 21.66], [0.42, 5.92, 21.17], [5.05, 1.56, 21.61], [5.1, 5.92, 21.3], [1.95, 8.06, 22.34], [1.91, 3.78, 22.34], [6.36, 8.09, 22.39], [6.33, 3.73, 22.41], [0.27, 0.86, 0.77], [0.23, 5.28, 0.7], [4.62, 0.86, 0.77], [4.6, 5.28, 0.69], [1.62, 7.45, 1.51], [1.6, 3.08, 1.53], [6.0, 7.46, 1.54], [5.98, 3.09, 1.56], [8.18, 8.3, 2.91], [8.18, 3.94, 2.93], [3.8, 8.3, 2.9], [3.79, 3.93, 2.91], [2.43, 1.75, 3.72], [2.43, 6.13, 3.7], [6.81, 1.75, 3.74], [6.8, 6.14, 3.72], [0.23, 0.94, 5.1], [0.24, 5.34, 5.08], [4.61, 0.94, 5.13], [4.61, 5.33, 5.08], [1.6, 7.54, 5.88], [1.61, 3.16, 5.9], [5.98, 7.56, 5.91], [5.97, 3.16, 5.92], [8.15, 8.39, 7.28], [8.2, 4.04, 7.26], [3.77, 8.35, 7.31], [3.79, 3.99, 7.29], [2.4, 1.8, 8.12], [2.49, 6.29, 8.07], [6.85, 1.88, 8.11], [6.8, 6.31, 8.06], [0.23, 1.05, 9.5], [0.29, 5.44, 9.46], [5.09, 1.31, 9.91], [4.6, 5.41, 9.47], [1.83, 7.59, 10.27], [1.57, 3.4, 10.21], [6.25, 7.76, 10.27], [6.07, 3.44, 10.24], [5.93, 5.77, 12.64], [4.43, 4.36, 12.81], [5.88, 2.88, 12.75], [4.43, 1.44, 12.75], [5.85, -0.03, 12.71], [4.42, 7.24, 12.81], [2.94, 5.78, 12.68], [1.46, 4.38, 12.8], [3.01, 2.92, 12.66], [1.51, 1.41, 12.74], [3.0, -0.05, 12.72], [1.46, 7.23, 12.79], [8.81, 5.81, 12.1], [7.42, 4.38, 12.82], [8.82, 2.91, 12.66], [7.37, 1.41, 12.65], [8.82, -0.08, 12.5], [7.4, 7.23, 12.81], [4.44, 4.37, 14.88], [2.96, 2.91, 14.8], [4.42, 1.45, 14.84], [2.96, -0.02, 14.81], [4.44, 7.28, 14.86], [2.96, 5.82, 14.83], [1.48, 4.38, 14.84], [8.82, 2.9, 14.8], [1.51, 1.44, 14.81], [8.81, -0.02, 14.78], [1.48, 7.28, 14.87], [8.82, 5.83, 14.97], [7.38, 4.39, 14.85], [5.91, 2.91, 14.83], [7.38, 1.42, 14.77], [5.91, -0.02, 14.82], [7.38, 7.27, 14.83], [5.91, 5.82, 14.84], [2.98, 2.93, 16.99], [1.5, 1.47, 16.98], [2.98, 0.02, 16.97], [1.5, 7.32, 17.04], [2.95, 5.85, 16.99], [1.5, 4.39, 17.06], [8.79, 2.92, 17.01], [7.36, 1.46, 16.9], [8.78, 0.01, 17.04], [7.36, 7.31, 17.06], [8.81, 5.85, 17.09], [7.36, 4.39, 17.06], [5.92, 2.9, 16.98], [4.44, 1.47, 17.01], [5.91, 0.04, 16.99], [4.44, 7.31, 16.97], [5.91, 5.85, 17.03], [4.44, 4.39, 17.0], [8.15, 7.38, 0.67], [8.13, 3.05, 0.77], [3.75, 7.38, 0.67], [3.73, 3.04, 0.73], [2.48, 0.84, 1.6], [2.47, 5.23, 1.57], [6.87, 0.84, 1.61], [6.86, 5.24, 1.6], [0.28, 1.78, 2.88], [0.28, 6.17, 2.86], [4.66, 1.78, 2.88], [4.66, 6.16, 2.85], [1.55, 8.37, 3.76], [1.56, 3.99, 3.76], [5.93, 8.38, 3.77], [5.93, 3.99, 3.77], [8.11, 7.48, 5.04], [8.12, 3.09, 5.06], [3.74, 7.48, 5.04], [3.75, 3.08, 5.06], [2.46, 0.92, 5.94], [2.48, 5.3, 5.93], [6.84, 0.94, 5.97], [6.85, 5.32, 5.95], [0.29, 1.86, 7.23], [0.27, 6.26, 7.2], [4.68, 1.86, 7.28], [4.66, 6.24, 7.18], [1.5, 8.4, 8.04], [1.58, 4.09, 8.07], [5.93, 8.51, 8.15], [5.94, 4.11, 8.08], [8.29, 7.61, 9.48], [8.19, 3.24, 9.39], [3.42, 8.99, 9.46], [3.75, 3.12, 9.45], [1.91, 1.33, 10.91], [2.49, 5.43, 10.16], [7.09, 1.27, 10.75], [6.87, 5.51, 10.15], [4.26, 7.12, 10.97]]}, "notes_on_the_results": {"doubts": ["For the Co interstitial, at the interface: its route along [100] passes a form with an atom on another element's site, and such routes weren't sought systematically.", "For the Co interstitial, at the interface: its route along [010] passes a form with an atom on another element's site, and such routes weren't sought systematically.", "For the Co interstitial, at the interface: in r²SCAN, the cell without the defect is magnetic, which may be an artefact.", "For the Co interstitial, at the interface: the final single point at its lowest form is magnetic, which lowers it by 0.16 eV in r²SCAN, and it wasn't relaxed in that state.", "For the Co interstitial, at the interface: the final single point at its highest point along [100] is magnetic, which lowers it by 0.06 eV in r²SCAN, and it wasn't relaxed in that state.", "For the Co interstitial, at the interface: the final single point at its highest point along [010] is magnetic, which lowers it by 0.06 eV in r²SCAN, and it wasn't relaxed in that state.", "For the Co interstitial, in the perfect crystal: the final single point at its lowest form is magnetic, which lowers it by 0.38 eV in r²SCAN, 0.07 eV in PBEsol and 0.11 eV in RPBE, and it wasn't relaxed in that state.", "For the Co interstitial, in the perfect crystal: the final single point at its highest point in any direction is magnetic, which lowers it by 0.29 eV in r²SCAN and 0.08 eV in RPBE, and it wasn't relaxed in that state.", "r²SCAN gives CoSi moments here that are probably that functional's error, and which have moved its values at such interfaces by up to about 30%. So the other methods are the better guide.", "In the perfect crystal's larger cell, r²SCAN's final single point has forces of up to 0.58 eV/Å, so that form may lie somewhat lower."]}, "run_times": ["search for forms and paths on the learned potential PET-OMAT (169 atoms): 3,587 s on 16 vCPUs (AMD EPYC).", "r²SCAN relaxations of forms, paths and saddles in the DFT code, 50 runs (129 to 169 atoms): 133 to 4,695 s each on 8 vCPUs (AMD EPYC, Intel Xeon).", "search for forms and paths on the learned potential PET-OMAT, 19 runs (129 to 169 atoms): 3 to 3,587 s each on 8 vCPUs (AMD EPYC, Intel Xeon).", "r²SCAN single point, with a search for lower electronic states, in the DFT code, 5 runs (128 to 169 atoms): 32 to 306 s each on one H200.", "r²SCAN single point, with a search for lower electronic states, in the DFT code, 13 runs (169 atoms): 4,163 to 13,478 s each on 16 vCPUs (AMD EPYC, Intel Xeon, Intel Xeon 6975P-C).", "PBEsol stresses of the perfect crystal, for its lattice, in the DFT code (8 atoms): 11 s on 16 vCPUs (AMD EPYC).", "PBEsol single point, with a search for lower electronic states, in the DFT code, 2 runs (169 atoms): 588 to 637 s each on 16 vCPUs (AMD EPYC, Intel Xeon).", "PBEsol single point, with a search for lower electronic states, in the DFT code, 5 runs (128 to 169 atoms): 23 to 28 s each on one H200.", "RPBE stresses of the perfect crystal, for its lattice, in the DFT code (8 atoms): 11 s on 16 vCPUs (AMD EPYC).", "RPBE single point, with a search for lower electronic states, in the DFT code, 2 runs (169 atoms): 543 to 1,021 s each on 16 vCPUs (Intel Xeon).", "RPBE single point, with a search for lower electronic states, in the DFT code, 5 runs (128 to 169 atoms): 22 to 30 s each on one H200.", "r²SCAN single point, with a search for lower electronic states, in the DFT code, 6 runs (129 to 433 atoms): 50 to 262 s each on one H100.", "r²SCAN relaxation (129 atoms): 165 s on 8 vCPUs (AMD EPYC).", "r²SCAN relaxation (433 atoms): 21 s on one H100."]}